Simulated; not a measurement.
{"film": "amorphous Ga₂O₃", "defect": "an added H₂ molecule", "series": "H₂ molecules in amorphous Ga₂O₃, from site to site", "method": "Plane-wave PAW DFT in our DFT code, at the one k-point (¼, ¼, ¼) and at the film's own fixed lattice. r²SCAN found the structures, with the middle of a smooth cutoff at 330 eV in the searches and then at 540 eV. HSE06, DD-PBE0 and HISS are single points at those structures, at 510 eV. DD-PBE0 has 1/ε∞ = 0.307 of exact exchange, by the film's calculated ε∞, and HISS is a double range-separated hybrid. An even number of electrons was relaxed without spin, and then tested for a lower magnetic state in r²SCAN, but in the hybrids only at saddles with a narrow gap. \"HSE06, relaxed\" is no single point, but has each structure converged again in HSE06. At each charge DFT relaxed starting structures about the site, and for a full shell that stayed there a learned potential proposed more. The lowest form at the site was taken, which needn't be the lowest in the cell. Where hops were searched, it then settled, step by step, into any lower minimum that it reaches with its electrons kept, either over less than 0.2 eV or, if that minimum is no hop away, by a way no higher than its lowest hop. Values are for the settled form unless they say otherwise. Only intact H₂ was searched, and a split pair may lie lower. Its turning is treated as a harmonic vibration, which is crude in a wide void. A hop moves an O or H by over 1.5 Å to another site, or changes what an H is bonded to. It keeps any trapped electrons at every minimum and saddle on its way, and in r²SCAN has a barrier back of at least 0.15 eV. Its barrier is r²SCAN's highest saddle over the start, with no zero-point energy or correction for images. Where it has several, those within 0.1 eV of that one were tested too, and some lower ones, as where its prefactor is large. Its rate adds the waiting time over any of them that lengthens the wait by a quarter or more in some method. An untested one may still be the slowest. A rate is along that one way, and counts no time in any minimum but the start. A hop's end may fall further. A single hop may be undone, so these aren't the activation energies of diffusion. Climbing-image nudged elastic bands (NEBs) ran towards the likeliest neighbouring minima. A saddle was sought at each hump, and any that converged was relaxed down both sides, until saddles, or NEBs with no hump, joined the two ends, or a few rounds had run. The lowest hops found are given, with each sort of end in turn. Rates are from harmonic transition-state theory with quantum modes and no thermal expansion, times Skodje and Truhlar's tunnelling factor for a parabolic barrier. A prefactor is one saddle's rate divided by exp(−barrier/kT), so it includes the zero-point energy, which the barrier leaves out. Every method's rate has r²SCAN's prefactor, in which any other mode within 15 cm⁻¹ of zero counts as 15. The modes are the whole cell's, at the lower cutoff. Structures and charges are r²SCAN's. In, Ga and Zn count as bonded to O within 2.65, 2.35 and 2.5 Å, and to H within 2.45, 2.2 and 2.25. A bond to O is broken or made if it passes that by 0.15 Å on both sides. Coordinates are in Å from the O, the vacant site, the H or the middle of two H.", "film's_making": "The film is modelled by 8 cubic, periodic and stoichiometric cells of 180 atoms, with no surface and no hydrogen of their own. A learned potential cooled each from a melt, at 10 K/ps from 1,900 to 700 K, at no pressure. r²SCAN relaxed the cells to zero pressure, though a cube keeps a shear stress of about 1 GPa, and aged them: it put a vacancy (neutral, and +2) or a proton at each O, or a hydride beside each metal atom, relaxed, undid that and relaxed again, and kept any form that was over 0.04 eV lower with no O–O or metal–metal bond. A wider search can still find lower ones. A sputtered or ALD film isn't made so, and its structure may differ.", "known_errors": "At 34 sites r²SCAN's search was repeated with twice the effort and another seed. Of their 50 lowest barriers, 37 stayed within 0.05 eV. The rest moved by a median of 24%, and three several-fold, mostly as the defect began in another form. At the full cutoff and with opposite finite differences, 12 hops' r²SCAN prefactors moved by 0.08 of a decade (root mean square; 20%), but the harmonic approximation itself wasn't tested. Converged again in cells eight times as large, in r²SCAN at the lower cutoff, 61 barriers moved by 0.10 eV (root mean square; 12% of their mean), and most where the defect rearranges the film widely. Nine more had saddles whose filled level lay over r²SCAN's conduction edge or within 0.3 eV of it, and at least four of those ionised. Even with their electrons kept at the defect, the nine fell by 25% on average (17% in HSE06 at those structures), and two by over 75%. At the same structures, 31 r²SCAN barriers differed in VASP by 0.05 eV (root mean square; 6%). Against the RPA at the same structures, 36 barriers of defects with H were on average 12% lower in r²SCAN, and 7 to 8% in HSE06 and DD-PBE0, while HISS's scattered by 12%. For 24 of bare vacancies, the root mean square difference was 5% in HSE06 and DD-PBE0, 10% in r²SCAN and 14% in HISS.", "lab_check": "We found no measured barrier or rate that is known to be this defect's, so these values are unchecked. Models of films' anneals and transistors' drift that were built on like calculations have missed their tests against measurements.", "cell": {"atoms": "Ga72 O108", "side_Å": 12.88, "film's_density_g/cm³": 5.26}, "site": "cell 2, site 154, an O that was chosen beside its cell's widest void", "charges": [{"charge": "0", "start": {"hydrogen_is": "H₂", "hydrogen": [{"nearest_O_Å": 2.316, "other_H_Å": 0.748, "Bader_charge_e": 0.01}, {"nearest_O_Å": 2.637, "other_H_Å": 0.748, "Bader_charge_e": -0.02}]}, "search": "66 relaxations at neighbouring places, 54 NEBs and 53 saddles", "hops": [{"hop": "from H₂ to one H on metal and a hydroxyl", "saddles_on_the_way": 1, "H_moves_Å": [1.27, 0.7], "film's_change": {"furthest_move": "Ga by 0.89 Å", "move_over_0.5_Å": "1 Ga", "bonds_broken": "1 Ga–O"}, "saddle": {"its_unstable_mode_moves_most": "Ga", "hydrogen": [{"nearest_O_Å": 1.494, "other_H_Å": 0.857, "Bader_charge_e": 0.33}, {"nearest_O_Å": 2.344, "its_metals": "Ga at 1.83 Å (3 O)", "other_H_Å": 0.857, "Bader_charge_e": -0.34}], "atoms_within_3.5_Å_of_the_moving_H_xyz": "H 0.00 0.00 0.00; H 0.78 0.31 -0.19; O -1.40 -0.32 0.40; Ga 2.07 -0.53 -1.18; O 0.67 -2.37 0.74; Ga -2.29 0.36 -1.22; Ga -1.16 -2.05 1.22; Ga -1.90 1.38 1.45; O -0.99 0.66 -2.56; O -1.92 2.07 -0.34; O -0.26 2.51 1.40; O 1.36 -2.03 -1.88; Ga 0.42 1.81 -2.59; O 2.08 0.86 -2.36; O 3.12 -0.95 0.22; O -1.02 0.82 3.03; O -1.47 -3.03 -0.39; Ga 0.34 -3.32 -0.90", "imaginary_wavenumber_cm⁻¹": 396}, "end": {"hydrogen_is": "one H on metal and a hydroxyl", "hydrogen": [{"nearest_O_Å": 0.99, "next_O_Å": 2.55, "between_those_O_Å": 2.9, "nearest_O's_metals": "Ga at 2.00 Å (5 O), Ga at 2.08 Å (5 O), Ga at 2.27 Å (6 O)", "other_H_Å": 1.461, "Bader_charge_e": 0.58}, {"nearest_O_Å": 2.439, "its_metals": "Ga at 1.57 Å (3 O)", "other_H_Å": 1.461, "Bader_charge_e": -0.43}]}, "end_over_the_start_eV": {"r²SCAN": -0.29, "HSE06": -0.34, "DD-PBE0": -0.34, "HISS": -0.33, "HSE06, relaxed": -0.34}, "barrier_eV": {"r²SCAN": 0.4, "HSE06": 0.45, "DD-PBE0": 0.5, "HISS": 0.57, "HSE06, relaxed": 0.46}, "barrier's_range_across_methods": {"eV": 0.17, "percent_of_their_mean": 36}, "zero-point_change_eV": -0.01, "rates": {"100 °C": {"prefactor_THz": 1.8, "log10_of_the_rate_per_second": {"r²SCAN": 6.9, "HSE06": 6.1, "DD-PBE0": 5.5, "HISS": 4.6, "HSE06, relaxed": 6.1}, "range_in_decades": 2.3, "H's_rate_over_D's": 1.5}, "250 °C": {"prefactor_THz": 1.3, "log10_of_the_rate_per_second": {"r²SCAN": 8.3, "HSE06": 7.7, "DD-PBE0": 7.3, "HISS": 6.6, "HSE06, relaxed": 7.7}, "range_in_decades": 1.7, "H's_rate_over_D's": 1.6}, "400 °C": {"prefactor_THz": 1.0, "log10_of_the_rate_per_second": {"r²SCAN": 9.0, "HSE06": 8.6, "DD-PBE0": 8.3, "HISS": 7.7, "HSE06, relaxed": 8.6}, "range_in_decades": 1.3, "H's_rate_over_D's": 1.5}}}, {"hop": "from H₂ to one H on metal and a hydroxyl", "saddles_on_the_way": 1, "H_moves_Å": [0.37, 1.21], "film's_change": {"furthest_move": "Ga by 0.92 Å", "move_over_0.5_Å": "1 Ga and 1 O", "bonds_broken": "2 Ga–O"}, "saddle": {"its_unstable_mode_moves_most": "Ga", "hydrogen": [{"nearest_O_Å": 2.365, "its_metals": "Ga at 1.92 Å (3 O)", "other_H_Å": 0.852, "Bader_charge_e": -0.33}, {"nearest_O_Å": 1.516, "other_H_Å": 0.852, "Bader_charge_e": 0.32}], "atoms_within_3.5_Å_of_the_moving_H_xyz": "H 0.00 0.00 0.00; H 0.18 -0.67 -0.49; O -0.49 1.19 0.80; Ga 1.37 -1.69 -1.61; Ga -1.15 2.42 -0.40; O -2.61 0.86 -0.63; O -2.40 -1.60 0.02; Ga -0.51 1.08 2.65; O -0.21 2.16 -2.05; Ga -2.85 0.00 1.02; O -1.79 -0.36 2.50; Ga -0.31 0.61 -3.03; O 1.35 -0.33 -2.82; O 2.40 -2.15 -0.21; O 3.11 0.89 -0.79; O -1.72 -0.54 -2.96", "imaginary_wavenumber_cm⁻¹": 252}, "end": {"hydrogen_is": "one H on metal and a hydroxyl", "hydrogen": [{"nearest_O_Å": 2.549, "its_metals": "Ga at 1.56 Å (3 O)", "other_H_Å": 1.591, "Bader_charge_e": -0.43}, {"nearest_O_Å": 0.979, "next_O_Å": 2.64, "between_those_O_Å": 2.65, "nearest_O's_metals": "Ga at 1.92 Å (5 O), Ga at 1.94 Å (5 O)", "other_H_Å": 1.591, "Bader_charge_e": 0.59}]}, "end_over_the_start_eV": {"r²SCAN": -0.42, "HSE06": -0.46, "DD-PBE0": -0.43, "HISS": -0.39, "HSE06, relaxed": -0.46}, "barrier_eV": {"r²SCAN": 0.55, "HSE06": 0.61, "DD-PBE0": 0.68, "HISS": 0.77, "HSE06, relaxed": 0.62}, "barrier's_range_across_methods": {"eV": 0.23, "percent_of_their_mean": 35}, "zero-point_change_eV": -0.04, "rates": {"100 °C": {"prefactor_THz": 13.0, "log10_of_the_rate_per_second": {"r²SCAN": 5.7, "HSE06": 4.8, "DD-PBE0": 3.9, "HISS": 2.6, "HSE06, relaxed": 4.8}, "range_in_decades": 3.0, "H's_rate_over_D's": 1.5}, "250 °C": {"prefactor_THz": 7.5, "log10_of_the_rate_per_second": {"r²SCAN": 7.6, "HSE06": 7.0, "DD-PBE0": 6.3, "HISS": 5.4, "HSE06, relaxed": 7.0}, "range_in_decades": 2.2, "H's_rate_over_D's": 1.5}, "400 °C": {"prefactor_THz": 5.4, "log10_of_the_rate_per_second": {"r²SCAN": 8.6, "HSE06": 8.1, "DD-PBE0": 7.6, "HISS": 6.9, "HSE06, relaxed": 8.1}, "range_in_decades": 1.7, "H's_rate_over_D's": 1.5}}}, {"hop": "H₂ moves to another place", "saddles_on_the_way": 3, "H_moves_Å": [6.41, 5.41], "film's_change": {"furthest_move": "O by 0.11 Å"}, "saddle": {"its_unstable_mode_moves_most": "H", "hydrogen": [{"nearest_O_Å": 2.163, "its_metals": "Ga at 1.78 Å (4 O)", "other_H_Å": 0.875, "Bader_charge_e": -0.37}, {"nearest_O_Å": 1.312, "next_O_Å": 2.49, "between_those_O_Å": 2.82, "nearest_O's_metals": "Ga at 1.86 Å (4 O), Ga at 1.88 Å (5 O), Ga at 2.14 Å (5 O)", "its_metals": "Ga at 2.18 Å (4 O)", "other_H_Å": 0.875, "Bader_charge_e": 0.36}], "atoms_within_3.5_Å_of_the_moving_H_xyz": "H 0.00 0.00 0.00; H 0.60 -0.38 0.51; O -0.73 0.82 -0.72; Ga 1.03 -1.89 -0.32; Ga 0.34 2.27 -0.26; Ga -0.23 0.22 -2.43; O -0.01 -1.65 -1.86; O -2.15 -0.31 1.58; Ga -2.29 1.26 0.68; O 1.83 1.87 0.73; O 0.56 -2.25 1.60; O 1.60 0.75 -2.23; Ga -0.92 -1.40 2.33; O -0.98 2.55 1.05; O 2.77 -1.08 -0.21; Ga 3.02 0.56 -1.03", "imaginary_wavenumber_cm⁻¹": 410}, "end": {"hydrogen_is": "H₂", "hydrogen": [{"nearest_O_Å": 2.237, "other_H_Å": 0.74, "Bader_charge_e": 0.0}, {"nearest_O_Å": 2.268, "other_H_Å": 0.74, "Bader_charge_e": -0.01}]}, "end_over_the_start_eV": {"r²SCAN": 0.68, "HSE06": 0.69, "DD-PBE0": 0.67, "HISS": 0.66, "HSE06, relaxed": 0.69}, "barrier_eV": {"r²SCAN": 1.36, "HSE06": 1.36, "DD-PBE0": 1.38, "HISS": 1.43, "HSE06, relaxed": 1.36}, "barrier's_range_across_methods": {"eV": 0.07, "percent_of_their_mean": 5}, "zero-point_change_eV": 0.05, "rates": {"100 °C": {"prefactor_THz": 0.46, "log10_of_the_rate_per_second": {"r²SCAN": -6.7, "HSE06": -6.7, "DD-PBE0": -6.9, "HISS": -7.7, "HSE06, relaxed": -6.7}, "range_in_decades": 1.0, "H's_rate_over_D's": 1.2}, "250 °C": {"prefactor_THz": 0.47, "log10_of_the_rate_per_second": {"r²SCAN": -1.4, "HSE06": -1.5, "DD-PBE0": -1.6, "HISS": -2.1, "HSE06, relaxed": -1.4}, "range_in_decades": 0.7, "H's_rate_over_D's": 1.4}, "400 °C": {"prefactor_THz": 0.43, "log10_of_the_rate_per_second": {"r²SCAN": 1.5, "HSE06": 1.4, "DD-PBE0": 1.3, "HISS": 0.9, "HSE06, relaxed": 1.4}, "range_in_decades": 0.5, "H's_rate_over_D's": 1.4}}}], "notes": ["It also shifts to and from a neighbouring place, over less than 0.2 eV and with too low a barrier back to count as a hop."]}], "note_on_the_runs": "A run of rough relaxations has up to four, with the time of all and the steps of the longest.", "run_times": ["rough r²SCAN relaxations of a search, in our DFT code, 18 runs (182 atoms): 73 to 772 s each on 8 vCPUs (AMD EPYC).", "rough r²SCAN bands, with their saddles and descents, in our DFT code, 54 runs (182 atoms): 125 to 3,582 s each on 8 vCPUs (AMD EPYC, Intel Xeon).", "r²SCAN saddle search and single point, in our DFT code, 3 runs (182 atoms): 329 to 335 s each on 8 vCPUs (AMD EPYC).", "single points in HSE06, DD-PBE0, HISS, with the search for lower states, in our DFT code, 6 runs (182 atoms): 35 to 74 s each on one H200.", "HSE06 saddle search and single point, in our DFT code, 3 runs (182 atoms): 23 to 32 s each on one H200.", "r²SCAN relaxation and single point, in our DFT code, 3 runs (182 atoms): 226 to 462 s each on 8 vCPUs (AMD EPYC).", "HSE06 relaxation and single point, in our DFT code, 3 runs (182 atoms): 19 to 24 s each on one H200.", "the whole cell's rough r²SCAN force constants, by finite differences, in our DFT code, 4 runs (182 atoms): 170 to 209 s each on one H200.", "the whole cell's rough r²SCAN force constants, by finite differences, in our DFT code, 2 runs (182 atoms): 215 to 222 s each on one H100.", "single points in r²SCAN, HSE06, DD-PBE0, HISS, with the search for lower states, in our DFT code, 3 runs (182 atoms): 38 to 59 s each on one H100."]}